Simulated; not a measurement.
{"property": "local vibrational modes of a defect", "host": "α-Al₂O₃", "formula": "Al2O3", "defect": "N on a site of O paired with Si on a site of Al", "symbol": "N_O–Si_Al", "charge": "+1", "space_group_of_the_host": "R-3c", "series": ["Local modes of N on a site of O paired with another defect, in α-Al₂O₃", "Local modes of N_O–Si_Al in α-Al₂O₃, by charge", "Local modes of N_O–Si_Al(+1) across hosts"], "method": "Every value is calculated by DFT, and not measured, in the plane-wave PAW program VASP 6.6.1, and is in the meta-GGA r²SCAN unless it's under another method's name. The cell has 80 sites, on the lattice of r²SCAN in our DFT code, with one mean-value k-point, a cutoff of 500 eV and the PAW files Al, N_GW_new, O_GW_new and Si. Its charge has a uniform background, and its forces no correction for that. Each run began with a rough one in PBEsol, from neutral atoms, whose mismatch in charge can set off a BRMIX warning there. The form and spin that it starts from were the lowest at this charge in HSE06, in a search of many sites, shapes and spins in our DFT code, on an earlier build, in which this charge is stable for some Fermi levels. That leaves out states whose carrier spreads into the host's bands. Such a search misses a lower form in about 4% of cases. r²SCAN relaxed that start, and moved each light atom (Si#2 and N#1) by ±0.02 Å along three axes. The other force constants began as the perfect supercell's in r²SCAN, with guessed springs for new bonds. Those that a local mode needs were then calculated, by further moves along it, until at least 95% of it lay along calculated moves. That analysis is by our own code. To compare methods, the screened hybrid HSE06 and the GGAs PBEsol and RPBE were each set to relax the defect in that cell, and to move one light atom there along its stiffest axis. All keep that one lattice. Each method's own would change its values. There is no dispersion term, spin–orbit coupling, temperature or zero-point expansion of the lattice.", "lab_check": "For modes of heavier atoms, r²SCAN passed a check against 45 measured lines in semiconductors, with none in an oxide. It found no mode for one. Its harmonic values of the rest were 2.0% off on average and 9% at worst, and its changes between defects in one host were 8% off, with the right sign in 269 of the 270 that were over 3%. HSE06 was about 2% off, and PBEsol and RPBE 3 to 4% too low. Over both H and heavier atoms, 45 isotope shifts were 4.6% off. Most of the measured lines were read in abstracts, reviews and tables, and no mode in a gap of the host's bands was among them.", "known_error": "In 95 defects in oxides, nitrides and other crystals with wide gaps, a cell of about twice this size changed local modes by 0.5% on average and 2.6% at most, but for one that relaxed otherwise. A 2×2×2 k-mesh changed those of about 120 defects by 0.2% on average and 3% at most. Harder PAW files at 950 eV changed 115 defects' modes by 0.5% on average and 7% at most. Moving every atom changed three defects' by at most 0.2%. A mode near a band's edge can count as local in one cell and not in another, and one can be missed if it's weakly localised, above all in a gap, or if it lies mostly on a displaced neighbour. Under 1,000 cm⁻¹ HSE06's values, which come from its forces, are now and then rough. ", "definitions": "A local mode here lies outside the perfect crystal's phonon bands (over 1% above their top, or in a gap and 2.5% clear of them), and has at least 30% of its kinetic energy on the light atoms and their neighbours. The defect's other atoms may have modes of their own, which are given apart, and only where they were calculated and lie over 2% above the bands. The point group is that of the atoms within about 3 Å of the defect, to 0.05 Å. Modes that it makes degenerate are given as one, at their mean, since the cell's shape and its k-points can split them, and can lower the point group too. Wavenumbers are harmonic unless they're called anharmonic, and are for each element's commonest isotope. Whether a mode shows in infrared absorption or Raman scattering isn't calculated. A light atom's force constants and own wavenumbers are with every other atom held, along its three principal axes, and aren't lines of a spectrum. Its quartiles are those of the wavenumbers among which its kinetic energy along that axis is shared once all atoms move. Inside the host's bands these are rough, since they rest mostly on the perfect crystal's force constants, and are no sharp lines. A small v is a vacancy.", "structure_in_r²SCAN": {"shape": "One N lies on a 4-fold site of O, with 1 Si at 1.79 Å and 3 Al at 1.93 to 2.15 Å. One Si lies on a 6-fold site of Al, with 5 O at 1.77 to 1.92 Å and 1 N at 1.79 Å. Those two atoms are 1.79 Å apart.", "point_group": "C1", "atoms_Å": {"N#1": "0.000 0.000 0.000", "Si#2": "-1.583 -0.066 0.838", "O#3": "-2.401 1.252 -0.013", "O#4": "-2.277 -1.462 -0.008", "O#5": "-2.964 -0.055 2.052", "O#6": "-0.840 -1.276 2.063", "O#7": "-0.855 1.190 2.091", "Al#8": "0.836 -1.460 -0.948", "Al#9": "0.826 1.365 1.244", "Al#10": "0.897 1.351 -1.415"}, "largest_force_left_eV/Å": 0.007}, "electrons_in_r²SCAN": {"net_spin_μB": 1, "moments_in_the_atoms'_spheres_μB": {"N#1": 0.59}, "least_gap_within_one_spin_at_the_k_point_eV": 2.05, "energies_of_other_net_spins_above_it_unrelaxed_eV": {"3 μB": 7.86}}, "top_of_the_host's_phonon_bands_in_r²SCAN": "877 cm⁻¹, from the force constants of a perfect cell of 190 sites. Those lack the long-range field of the longest longitudinal optical waves, which may lie higher, or in a gap. Without that field a gap among the optical bands can also close, and a mode in it then isn't listed.", "local_modes": "In r²SCAN none was found about Si#2 and N#1, whose motion is shared among the host's own modes, or only weakly localised.", "light_atoms_in_r²SCAN": [{"atom": "Si#2", "neighbours_Å": {"O#3": 1.769, "O#4": 1.774, "N#1": 1.792, "O#5": 1.839, "O#6": 1.876, "O#7": 1.917}, "principal_axes": [{"axis": "-0.90 0.02 0.43", "force_constant_eV/Å²": 33.8, "own_wavenumber_cm⁻¹": 574, "quartiles_cm⁻¹": [370, 540, 720]}, {"axis": "0.08 -0.97 0.21", "force_constant_eV/Å²": 26.4, "own_wavenumber_cm⁻¹": 507, "quartiles_cm⁻¹": [310, 450, 590]}, {"axis": "0.42 0.22 0.88", "force_constant_eV/Å²": 23.5, "own_wavenumber_cm⁻¹": 478, "quartiles_cm⁻¹": [310, 430, 550]}]}, {"atom": "N#1", "neighbours_Å": {"Si#2": 1.792, "Al#8": 1.931, "Al#9": 2.023, "Al#10": 2.153}, "principal_axes": [{"axis": "-0.82 0.22 0.53", "force_constant_eV/Å²": 27.6, "own_wavenumber_cm⁻¹": 732, "quartiles_cm⁻¹": [640, 800, 850]}, {"axis": "-0.37 -0.91 -0.19", "force_constant_eV/Å²": 18.3, "own_wavenumber_cm⁻¹": 595, "quartiles_cm⁻¹": [510, 590, 660]}, {"axis": "0.43 -0.35 0.83", "force_constant_eV/Å²": 10.6, "own_wavenumber_cm⁻¹": 455, "quartiles_cm⁻¹": [370, 410, 500]}]}], "own_wavenumber_of_N#1_along_its_stiffest_axis": {"by_method_cm⁻¹": {"r²SCAN": 732, "HSE06": 730, "PBEsol": 727, "RPBE": 736}, "methods'_range_as_%_of_their_mean": 1.2}, "bonds_by_method_Å": {"mean from Si#2 to O#3, O#4 and O#5": {"r²SCAN": 1.794, "HSE06": 1.79, "PBEsol": 1.801, "RPBE": 1.801}, "N#1–Si#2": {"r²SCAN": 1.792, "HSE06": 1.795, "PBEsol": 1.79, "RPBE": 1.79}}, "host_crystal": {"primitive_cell_Å": ["-4.7596 0.0000 0.0000", "2.3798 -4.1219 0.0000", "-2.3798 1.3740 4.3321"], "supercell_matrices": {"80 sites": [[-2, -2, 0], [-2, 0, 0], [0, 0, -2]]}}, "run_times": ["r²SCAN relaxation, force constants and local modes, in VASP, in the small cell (80 atoms): 1,718 s on 16 vCPUs (AMD EPYC).", "HSE06 relaxation and displacements, in VASP, in the small cell (80 atoms): 1,439 s on 32 vCPUs (AMD EPYC).", "PBEsol relaxation and displacements, in VASP, in the small cell (80 atoms): 351 s on 16 vCPUs (AMD EPYC).", "RPBE relaxation and displacements, in VASP, in the small cell (80 atoms): 344 s on 16 vCPUs (AMD EPYC).", "r²SCAN single point at another spin, in VASP, in the small cell (80 atoms): 216 s on 16 vCPUs (AMD EPYC)."]}